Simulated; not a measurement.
{"material": "Fd-3m LiZn(111) on F-43m ZnS(110)", "family": "metals on semiconductors and insulators", "design": {"substrate": "ZnS", "film": "LiZn", "fit": 1}, "method": "One abrupt interface between two stoichiometric slabs in vacuum, at 0 K, with the film strained to the substrate. Each crystal was relaxed beforehand in r²SCAN+rVV10 in VASP. The learned potential PET-MAD ranked its faces and endings, and with D3 chose the arrangement, and but for a ferromagnet set the film's thinning and inner displacements and each slab's far face, which DFT holds as they are. r²SCAN+rVV10 in our DFT code (PAW, 480 eV, dipole correction) relaxed up to 6 Å on each side of the interface, and the same atoms of each slab alone, for up to three pairs of endings. The values are those of the pair with the highest work of separation less what its two cuts cost in the potential. Band edges are those of the unstrained bulk crystals in HSE06, plus any spin–orbit shift from r²SCAN in VASP, lined up by the atoms' potentials in each slab's middle, and followed to the interface along any field there.", "check_against_measurements": {"summary": "The barriers were compared with published measurements on 249 pairs, whatever face was measured and with a pair's two barriers related by its measured gap, and were 0.45 eV off for electrons and 0.53 for holes (root mean square), with the largest misses on wide gaps. Their differences between two substrates under one metal beat predicting none, though for electrons only narrowly without the gaps of over 5 eV, but those between two metals on one substrate didn't: they were 0.44 eV off against 0.38, though 70% of those measured at 0.2 eV or more had the right sign. The works were compared with those of 62 pairs, mostly from liquid drops on ceramics or glass and then raised by 28% (the median by which the solid metals' calculated surface energies exceed their liquids' measured surface tensions), and were 0.76 J/m² too high on average, most of all on nitrides, SiC and diamond, and their differences were worse than predicting none (1.04 against 0.54 J/m²). The dipole is unchecked. Where two metals' barriers were calculated to differ by 0.65 eV or more, the measured difference was typically a third of that, so a ranking of metals is the calculation's, and may not hold in real contacts. The 25 electron barriers that were calculated at 0.6 eV or less, with 1.5 eV or more for holes, were 0.5 eV too low on average. About a fifth of the library was added after this comparison: most of its magnets, ordered alloys and semimetals, every crystal of over 24 atoms, and those with Pr, Nd or a noble gas. Eleven electron barriers with those metals, seven of them Cr's, were then 0.77 eV off, or 0.43 without Cr on BN, which was 2.2 eV too low. Three more were stopped unfinished.", "properties": {"electron barrier": {"bar": "missed, with an error in a change of substrate of 0.63 eV, against a bar of 0.40 and 1.31 for predicting no change", "least_change_taken_as_resolved": "0.65 eV"}, "hole barrier": {"bar": "missed, with an error in a change of substrate of 0.80 eV, against a bar of 0.40 and 1.71 for predicting no change", "least_change_taken_as_resolved": "0.8 eV"}}, "failed": {"a barrier's change between two metals on one substrate": "an error of 0.44 eV, against a bar of 0.40 and 0.38 for predicting no change", "work of separation": "an error in a change of 1.04 J/m², against a bar of 0.45 and 0.54 for predicting no change"}}, "known_limit": "Against measurements of liquid metals on crystals with a gap, this method's works of separation did worse than predicting no change. They are those of ideal, clean faces, and can be many times the measured ones, above all on diamond, SiC and nitrides. Our DFT code often warns that a k-mesh, which is shifted off Γ, lacks the crystal's symmetry. For 107 bulk crystals with that warning, the HSE06 gaps were within 0.1 eV of VASP's. Its effect on the slabs is untested.", "warnings": ["Nothing tests whether the two crystals would react, or whether this interface could be grown. Other faces, endings or oxygen contents can give very different values."], "caution": "Some of these results are doubtful; see the notes after them.", "substrate": {"formula": "ZnS", "space_group": "F-43m", "lattice_lengths_A": [5.37, 5.37, 5.37], "face": "(110)", "cells_in_the_ending": 1, "outer_planes_before_relaxing": "ZnS, ZnS at 1.9 Å", "hse06_gap_eV": 3.4, "spin_orbit_coupling_included": true, "bare_ionisation_energy_eV": 6.79, "bare_electron_affinity_eV": 3.39}, "film": {"formula": "LiZn", "space_group": "Fd-3m", "lattice_lengths_A": [6.076, 6.076, 6.076], "face": "(111)", "cells_in_the_ending": 1, "outer_planes_before_relaxing": "Li, Zn at 0.9 Å, Zn at 1.8 Å, Li at 2.6 Å", "bare_work_function_eV": 2.99}, "fit": "5 cells of LiZn(111) on 4 of ZnS(110), with [1-21] along [1-10], in 81.6 Å² and 160 atoms; the film is strained by +2.1% and +0.0% in the plane and −0.1% along its normal", "values": {"electron_barrier_eV": 1.28, "hole_barrier_eV": 2.12, "work_of_separation_J_per_m2": 0.95, "shortest_distance_across_A": 2.2, "interface_dipole_eV": -1.68}, "standard_errors": {}, "definitions": {"electron_barrier_eV": "The substrate's conduction edge less the Fermi level.", "hole_barrier_eV": "The Fermi level less the substrate's valence edge.", "work_of_separation_J_per_m2": "The energy to part the interface into two relaxed slabs, with the film still strained.", "shortest_distance_across_A": "The shortest distance between an atom of the substrate and one of the film.", "interface_dipole_eV": "How far joining raises the film's levels against the substrate's, from where a common vacuum level puts them."}, "search": ["the learned potential PET-MAD, with D3's dispersion, relaxed 32 placings, and has a work of separation of 1.02 J/m² for this one", "ZnS ends, before relaxing and in one cell of its face, in ZnS, ZnS at 1.9 Å", "LiZn ends, before relaxing and in one cell of its face, in Li, Zn at 0.9 Å, Zn at 1.8 Å, Li at 2.6 Å"], "other_endings": [], "bonding": "shortest distance across 2.20 Å (Li–S, the film's atom first); contacts within 1.17 times their covalent radii and 0.7 Å of both atoms' shortest: Li–S 11.0 per nm² at 2.20–2.66 Å, Zn–S 3.7 per nm² at 2.45–2.58 Å, Zn–Zn 8.6 per nm² at 2.49–2.83 Å, Li–Zn 9.8 per nm² at 2.58–2.92 Å", "structure": {"cell_A": [[-7.595, 0.0, 0.0], [-3.798, -10.741, 0.0], [0.0, 0.0, 44.8]], "symbols": "Zn S Zn S Zn S Zn S Zn S Zn S Zn S Zn S Zn S Zn S Zn S Zn S Zn S Zn S Zn S Zn S Zn S Zn S Zn S Zn S Zn S Zn S Zn S Zn S Zn S Zn S Zn S Zn S Zn S Zn S Zn S Zn S Zn S Zn S Zn S Zn S Zn S Zn S Zn S Zn S Li Zn Zn Li Li Zn Zn Li Li Zn Zn Li Li Zn Zn Li Li Zn Zn Li Li Zn Zn Li Li Zn Zn Li Li Zn Zn Li Li Zn Zn Li Li Zn Zn Li Li Zn Zn Li Li Zn Zn Li Li Zn Zn Li Li Zn Zn Li Li Zn Zn Li Li Zn Zn Li Li Zn Zn Li Li Zn Zn Li Li Zn Zn Li Li Zn Zn Li", "substrate_atoms": 80, "positions_from_the_learned_potential_A": [[-5.7, -2.3, 7.18], [-3.8, -1.25, 6.62], [-7.59, -5.37, 8.56], [-5.7, -4.03, 8.66], [-5.7, -2.67, 10.56], [-7.59, -1.32, 10.51], [-3.8, -0.0, 12.43], [-5.7, -4.03, 12.43], [-5.7, -2.69, 14.33], [-3.8, -1.34, 14.33], [-7.6, -5.37, 16.23], [-5.7, -4.03, 16.23], [-5.7, -2.69, 18.13], [-7.6, -1.34, 18.13], [-7.6, -5.37, 20.03], [-5.7, -4.04, 20.0], [-5.67, -2.71, 21.86], [-7.58, -1.39, 22.0], [-7.72, -5.52, 24.11], [-5.6, -4.28, 23.66], [-1.9, -2.3, 7.18], [-7.6, -1.25, 6.62], [-3.8, -5.37, 8.56], [-1.9, -4.03, 8.66], [-1.9, -2.67, 10.56], [-3.8, -1.32, 10.51], [-0.0, -0.0, 12.43], [-1.9, -4.03, 12.43], [-1.9, -2.69, 14.33], [-7.6, -1.34, 14.33], [-3.8, -5.37, 16.23], [-1.9, -4.03, 16.23], [-1.9, -2.69, 18.13], [-3.8, -1.34, 18.13], [-3.8, -5.37, 20.03], [-1.91, -4.04, 20.02], [-1.92, -2.64, 21.84], [-3.82, -1.33, 22.07], [-3.49, -5.56, 24.22], [-1.83, -3.88, 23.81], [-5.7, -7.67, 7.18], [-3.8, -6.62, 6.62], [-3.8, -0.0, 8.56], [-5.7, -9.4, 8.66], [-5.7, -8.05, 10.56], [-7.59, -6.69, 10.51], [-3.8, -5.37, 12.43], [-5.7, -9.4, 12.43], [-5.7, -8.06, 14.33], [-3.8, -6.71, 14.33], [-3.8, 0.0, 16.23], [-5.7, -9.4, 16.23], [-5.7, -8.06, 18.13], [-7.6, -6.71, 18.13], [-3.8, -0.04, 20.07], [-5.69, -9.43, 20.02], [-5.72, -8.0, 21.81], [-7.61, -6.67, 21.98], [-7.71, -10.69, 24.25], [-5.74, -9.47, 23.68], [-9.5, -7.67, 7.18], [-7.6, -6.62, 6.62], [-7.59, -0.0, 8.56], [-9.49, -9.4, 8.66], [-9.49, -8.05, 10.56], [-3.8, -6.69, 10.51], [-7.6, -5.37, 12.43], [-9.49, -9.4, 12.43], [-9.49, -8.06, 14.33], [-7.6, -6.71, 14.33], [0.0, 0.0, 16.23], [-9.49, -9.4, 16.23], [-9.49, -8.06, 18.13], [-3.8, -6.71, 18.13], [-7.58, -0.03, 20.06], [-9.48, -9.44, 19.95], [-9.47, -7.99, 21.71], [-3.78, -6.68, 21.99], [-7.6, -0.22, 24.07], [-9.58, -9.45, 23.47], [-2.63, -5.25, 38.18], [-3.91, -7.4, 37.0], [-5.19, -5.25, 36.54], [-2.66, -5.25, 35.53], [-3.95, -7.4, 34.51], [-5.23, -5.25, 33.81], [-2.71, -5.25, 32.91], [-3.97, -7.4, 32.03], [-5.24, -5.25, 31.16], [-2.71, -5.25, 30.28], [-3.96, -7.38, 29.37], [-5.28, -5.22, 28.59], [-2.76, -5.2, 27.64], [-3.98, -7.32, 26.65], [-5.31, -5.16, 26.08], [-6.8, -7.8, 25.0], [-6.43, -7.4, 38.18], [-7.71, -9.55, 37.0], [-8.99, -7.4, 36.54], [-6.46, -7.4, 35.53], [-7.74, -9.55, 34.51], [-9.03, -7.4, 33.81], [-6.51, -7.4, 32.91], [-7.77, -9.55, 32.03], [-9.04, -7.4, 31.16], [-6.51, -7.4, 30.28], [-7.81, -9.53, 29.5], [-9.04, -7.42, 28.39], [-6.41, -7.41, 27.65], [-7.73, -9.62, 26.99], [-9.27, -6.87, 25.8], [-9.9, -9.4, 25.63], [-2.63, -0.96, 38.18], [-3.91, -3.1, 37.0], [-5.19, -0.96, 36.54], [-2.66, -0.95, 35.53], [-3.95, -3.1, 34.51], [-5.23, -0.95, 33.81], [-2.71, -0.95, 32.91], [-3.97, -3.1, 32.03], [-5.24, -0.95, 31.16], [-2.71, -0.95, 30.28], [-3.97, -3.1, 29.53], [-5.23, -0.95, 28.66], [-2.61, -1.0, 27.45], [-4.06, -3.08, 27.05], [-5.17, -1.02, 26.17], [-7.01, -2.78, 24.72], [-10.23, -9.55, 38.18], [-7.71, -0.96, 37.0], [-5.19, -9.55, 36.54], [-10.26, -9.55, 35.53], [-7.74, -0.95, 34.51], [-5.23, -9.54, 33.81], [-10.3, -9.55, 32.91], [-7.77, -0.95, 32.03], [-5.24, -9.55, 31.16], [-10.3, -9.55, 30.28], [-7.77, -0.96, 29.39], [-5.33, -9.59, 28.64], [-10.44, -9.59, 27.85], [-7.69, -0.96, 26.62], [-5.18, -9.56, 26.16], [-3.89, -2.68, 24.3], [-6.43, -3.1, 38.18], [-7.71, -5.25, 37.0], [-1.39, -3.1, 36.54], [-6.46, -3.1, 35.53], [-7.74, -5.25, 34.51], [-1.43, -3.1, 33.81], [-6.51, -3.1, 32.91], [-7.77, -5.25, 32.03], [-1.44, -3.1, 31.16], [-6.51, -3.1, 30.28], [-7.8, -5.29, 29.42], [-1.45, -3.1, 28.61], [-6.57, -3.05, 27.61], [-7.73, -5.25, 26.84], [-1.63, -3.12, 26.14], [-3.83, -8.09, 23.98]], "relaxed_positions_A": [[-5.7, -2.3, 7.18], [-3.8, -1.25, 6.62], [-7.59, -5.37, 8.56], [-5.7, -4.03, 8.66], [-5.7, -2.67, 10.56], [-7.59, -1.32, 10.51], [-3.8, 0.0, 12.43], [-5.7, -4.03, 12.43], [-5.7, -2.69, 14.33], [-3.8, -1.34, 14.33], [-7.6, -5.37, 16.23], [-5.7, -4.03, 16.23], [-5.7, -2.69, 18.13], [-7.6, -1.34, 18.13], [-7.6, -5.38, 20.05], [-5.7, -4.06, 19.99], [-5.69, -2.76, 21.88], [-7.59, -1.42, 21.98], [-7.75, -5.55, 24.14], [-5.62, -4.32, 23.68], [-1.9, -2.3, 7.18], [-7.6, -1.25, 6.62], [-3.8, -5.37, 8.56], [-1.9, -4.03, 8.66], [-1.9, -2.67, 10.56], [-3.8, -1.32, 10.51], [0.0, 0.0, 12.43], [-1.9, -4.03, 12.43], [-1.9, -2.69, 14.33], [-7.6, -1.34, 14.33], [-3.8, -5.37, 16.23], [-1.9, -4.03, 16.23], [-1.9, -2.69, 18.13], [-3.8, -1.34, 18.13], [-3.81, -5.39, 20.05], [-1.91, -4.05, 20.01], [-1.92, -2.68, 21.86], [-3.83, -1.38, 22.02], [-3.45, -5.61, 24.36], [-1.84, -3.89, 23.87], [-5.7, -7.67, 7.18], [-3.8, -6.62, 6.62], [-3.8, -0.0, 8.56], [-5.7, -9.4, 8.66], [-5.7, -8.05, 10.56], [-7.59, -6.69, 10.51], [-3.8, -5.37, 12.43], [-5.7, -9.4, 12.43], [-5.7, -8.06, 14.33], [-3.8, -6.71, 14.33], [-3.8, 0.0, 16.23], [-5.7, -9.4, 16.23], [-5.7, -8.06, 18.13], [-7.6, -6.71, 18.13], [-3.8, -0.05, 20.08], [-5.69, -9.44, 20.01], [-5.73, -8.03, 21.83], [-7.61, -6.69, 21.98], [-7.77, -10.74, 24.16], [-5.75, -9.54, 23.68], [-9.5, -7.67, 7.18], [-7.6, -6.62, 6.62], [-7.59, -0.0, 8.56], [-9.49, -9.4, 8.66], [-9.49, -8.05, 10.56], [-3.8, -6.69, 10.51], [-7.6, -5.37, 12.43], [-9.49, -9.4, 12.43], [-9.49, -8.06, 14.33], [-7.6, -6.71, 14.33], [0.0, 0.0, 16.23], [-9.49, -9.4, 16.23], [-9.49, -8.06, 18.13], [-3.8, -6.71, 18.13], [-7.58, -0.04, 20.08], [-9.49, -9.45, 19.94], [-9.49, -8.0, 21.71], [-3.79, -6.69, 22.0], [-7.59, -0.27, 24.08], [-9.62, -9.5, 23.42], [-2.65, -5.16, 38.27], [-3.93, -7.31, 37.08], [-5.21, -5.16, 36.62], [-2.68, -5.16, 35.61], [-3.96, -7.3, 34.6], [-5.24, -5.15, 33.9], [-2.72, -5.15, 32.99], [-3.99, -7.3, 32.12], [-5.26, -5.15, 31.24], [-2.72, -5.15, 30.36], [-3.97, -7.31, 29.44], [-5.28, -5.15, 28.64], [-2.76, -5.17, 27.7], [-3.94, -7.24, 26.59], [-5.32, -5.08, 26.13], [-6.81, -7.85, 24.95], [-6.45, -7.3, 38.27], [-7.72, -9.45, 37.08], [-9.0, -7.3, 36.62], [-6.48, -7.3, 35.61], [-7.76, -9.45, 34.6], [-9.04, -7.3, 33.9], [-6.52, -7.3, 32.99], [-7.79, -9.45, 32.12], [-9.05, -7.3, 31.24], [-6.52, -7.3, 30.36], [-7.83, -9.46, 29.58], [-9.04, -7.34, 28.51], [-6.4, -7.31, 27.66], [-7.76, -9.49, 27.01], [-9.12, -6.93, 25.9], [-9.89, -9.38, 25.6], [-2.65, -0.86, 38.27], [-3.93, -3.01, 37.08], [-5.21, -0.86, 36.62], [-2.68, -0.86, 35.61], [-3.96, -3.01, 34.6], [-5.24, -0.86, 33.9], [-2.72, -0.86, 32.99], [-3.99, -3.01, 32.12], [-5.26, -0.86, 31.24], [-2.72, -0.86, 30.36], [-4.01, -3.03, 29.61], [-5.23, -0.86, 28.65], [-2.59, -0.91, 27.44], [-4.04, -3.02, 27.1], [-5.12, -0.99, 26.13], [-6.91, -2.85, 24.88], [-10.24, -9.45, 38.27], [-7.72, -0.86, 37.08], [-5.21, -9.45, 36.62], [-10.27, -9.45, 35.61], [-7.76, -0.86, 34.6], [-5.24, -9.45, 33.9], [-10.32, -9.45, 32.99], [-7.79, -0.86, 32.12], [-5.26, -9.45, 31.24], [-10.32, -9.45, 30.36], [-7.77, -0.87, 29.45], [-5.37, -9.53, 28.68], [-10.46, -9.47, 27.88], [-7.65, -0.89, 26.61], [-5.16, -9.49, 26.18], [-3.92, -2.71, 24.32], [-6.45, -3.01, 38.27], [-7.72, -5.16, 37.08], [-1.41, -3.01, 36.62], [-6.48, -3.01, 35.61], [-7.76, -5.15, 34.6], [-1.45, -3.0, 33.9], [-6.52, -3.01, 32.99], [-7.79, -5.15, 32.12], [-1.46, -3.01, 31.24], [-6.52, -3.01, 30.36], [-7.78, -5.21, 29.52], [-1.49, -3.02, 28.66], [-6.56, -2.96, 27.7], [-7.75, -5.13, 26.94], [-1.62, -3.08, 26.17], [-3.84, -8.13, 23.95]], "largest_force_eV_per_A": 0.042}, "notes_on_the_results": {"warnings": ["The interface has rearranged, moving an atom of Li in LiZn by 3.4 Å. The work includes that, and another search could end elsewhere."]}, "run_times": ["structure search with the learned potential PET-MAD and D3 (160 atoms): 336 s on 16 vCPUs (AMD EPYC).", "r²SCAN+rVV10 potentials and edges of a bulk crystal in our DFT code (2 atoms): 4 s on 16 vCPUs (AMD EPYC).", "HSE06 band edges of a bulk crystal in our DFT code (2 atoms): 9 s on 16 vCPUs (Intel Xeon).", "r²SCAN+rVV10 relaxation of a slab in our DFT code, 3 runs (80 to 160 atoms): 33 to 184 s each on 16 vCPUs (AMD EPYC).", "r²SCAN+rVV10 single point of a slab in our DFT code (160 atoms): 498 s on 60 vCPUs (Intel Xeon).", "r²SCAN+rVV10 single point of a slab in our DFT code, 2 runs (80 atoms): 63 to 121 s each on 16 vCPUs (AMD EPYC)."]}